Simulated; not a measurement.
{"material": "P-4m2 AlGaAs₂(100) [zincblende (110)] on P4₂/nmc HgI₂(001)", "family": "junctions of semiconductors and insulators", "design": {"substrate": "HgI2", "film": "AlGaAs2", "fit": 1}, "method": "One abrupt interface between two stoichiometric slabs in vacuum, at 0 K, with the film strained to the substrate. Indices are on the axes of each space group's standard setting. Each crystal was relaxed beforehand in r²SCAN+rVV10 in VASP. The learned potential PET-MAD ranked its faces and endings, and with D3 chose the arrangement, and but for magnetic metals and some other magnets set the film's thinning and inner displacements and each slab's far face, which DFT holds as they are. r²SCAN+rVV10 in our DFT code (PAW, 480 eV, dipole correction) relaxed up to 6 Å on each side of the interface, and the same atoms of each slab alone, for up to three pairs of endings. The values are those of the pair with the highest work of separation less the cost of its two cuts, which is the potential's less what the bare slabs gain in DFT. Band edges are those of the unstrained bulk crystals in HSE06, plus any spin–orbit shift from r²SCAN in VASP, lined up by the atoms' potentials in each slab's middle, and followed to the interface along any field there.", "check_against_measurements": {"summary": "The valence offsets were compared with published measurements on 103 pairs, whatever face was measured, and the conduction offsets on 40, many of them derived from measured gaps. They were 0.91 and 0.93 eV off (root mean square). Half of the valence offsets were within 0.38 eV, but 19 missed by over 1 eV, and the worst by 3.9 eV. Sorted afterwards, those with a face that is said to be made neutral by a partly filled plane, or with a warning of a field, did no better than predicting no change, and those with a gap of over 6 eV were about 1.2 eV off. The work and the dipole are unchecked. About a fifth of the library was added after this comparison: most of its magnets, ordered alloys and semimetals, every crystal of over 24 atoms, and those with Pr, Nd or a noble gas.", "properties": {"valence offset": {"bar": "missed, with a mean error in a change of 0.92 eV, against a bar of 0.35 and 1.76 for predicting no change", "least_change_taken_as_resolved": "0.95 eV"}, "conduction offset": {"bar": "missed, with a mean error in a change of 0.70 eV, against a bar of 0.35 and 1.42 for predicting no change", "least_change_taken_as_resolved": "0.95 eV"}}}, "warnings": ["Under this face, AlGaAs₂'s ordered cell has planes with unlike shares of Ga and Al, where a random alloy's are alike. So its bare levels and the values belong to this ordering and ending, and needn't be the alloy's.", "AlGaAs₂ is a small ordered cell, which stands for a crystal whose mixed atoms are usually disordered. Its gap and band edges may differ from a random one's by a few tenths of an eV.", "Nothing tests how far the two crystals would react in time, or whether this interface could be grown. Other faces, endings or oxygen contents can give very different values."], "caution": "Some of these results are doubtful; see the notes after them.", "substrate": {"formula": "HgI2", "space_group": "P4_2/nmc", "lattice_lengths_A": [4.403, 4.403, 12.571], "face": "(001)", "cells_in_the_ending": 1, "outer_planes_before_relaxing": "I, Hg at 1.8 Å", "on_the_relaxed_bare_face": "each element's outermost atom lies at a depth of 0.0 Å for I and 1.8 Å for Hg", "hse06_gap_eV": 1.77, "r2scan_rvv10_gap_without_spin_orbit_coupling_eV": 1.47, "spin_orbit_coupling_included": true, "bare_ionisation_energy_eV": 6.24, "bare_electron_affinity_eV": 4.48}, "film": {"formula": "AlGaAs2", "space_group": "P-4m2", "lattice_lengths_A": [3.996, 3.996, 5.672], "face": "(100)", "cells_in_the_ending": 1, "outer_planes_before_relaxing": "AlAs, GaAs at 2.0 Å", "on_the_relaxed_bare_face": "each element's outermost atom lies at a depth of 0.0 Å for As, 0.7 Å for Al and 2.1 Å for Ga", "note": "The lattice lengths are the unstrained crystal's, and the bare levels the strained film's.", "hse06_gap_eV": 1.75, "r2scan_rvv10_gap_without_spin_orbit_coupling_eV": 1.46, "spin_orbit_coupling_included": true, "bare_ionisation_energy_eV": 5.47, "bare_electron_affinity_eV": 3.72}, "fit": "5 cells of AlGaAs₂(100) on 6 of HgI₂(001), with [02-1] along [120], in 116.3 Å² and 192 atoms; the film is strained by +4.1% and −1.5% in the plane and −1.2% along its normal", "values": {"valence_offset_eV": 0.62, "conduction_offset_eV": 0.6, "work_of_separation_J_per_m2": 0.73, "shortest_distance_across_A": 2.52, "interface_dipole_eV": -0.15, "alignment": "staggered (type II), with the lower conduction edge in HgI₂ and the higher valence edge in AlGaAs₂"}, "standard_errors": {}, "definitions": {"valence_offset_eV": "The film's valence edge less the substrate's.", "conduction_offset_eV": "The film's conduction edge less the substrate's.", "work_of_separation_J_per_m2": "The energy to part the interface into two relaxed slabs, with the film still strained.", "shortest_distance_across_A": "The shortest distance between an atom of the substrate and one of the film.", "interface_dipole_eV": "How far joining raises the film's levels against the substrate's, from where a common vacuum level puts them."}, "search": ["the learned potential PET-MAD, with D3's dispersion, relaxed 32 placings of 2 pairs of endings, and has a work of separation of 0.67 J/m² for this one", "HgI₂ ends, before relaxing and in one cell of its face, in I, Hg at 1.8 Å", "AlGaAs₂ ends, before relaxing and in one cell of its face, in AlAs, GaAs at 2.0 Å", "AlGaAs₂'s indices are on its ordered cell's axes, and its (100) is the (110) face of its parent zincblende"], "other_endings": ["in the same DFT with AlGaAs₂ ending in GaAs, AlAs at 2.0 Å, which ranks 0.57 J/m² behind: valence offset +0.72 eV, conduction offset +0.70 eV, dipole +0.05 eV and work of separation 0.16 J/m², with a bare ionisation energy of 5.57 eV for AlGaAs₂ and As–I nearest across (its joined cell's furthest atom, of Ga, moved 0.65 Å)"], "bonding": "shortest distance across 2.52 Å (As–Hg, the film's atom first); contacts within 1.17 times their covalent radii and 0.7 Å of both atoms' shortest: As–Hg 2.6 per nm² at 2.52–2.59 Å, Al–I 4.3 per nm² at 2.54–2.63 Å, As–I 0.9 per nm² at 2.56 Å", "structure": {"cell_A": [[4.403, 8.805, 0.0], [-8.805, 8.805, 0.0], [0.0, 0.0, 60.48]], "symbols": "I Hg I I Hg I I Hg I I Hg I I Hg I I Hg I I Hg I I Hg I I Hg I I Hg I I Hg I I Hg I I Hg I I Hg I I Hg I I Hg I I Hg I I Hg I I Hg I I Hg I I Hg I I Hg I I Hg I I Hg I Ga As Al As Ga As Al As Ga As Al As Ga As Al As Ga As Al As Ga As Al As Ga As Al As Ga As Al As Ga As Al As Ga As Al As Ga As Al As Ga As Al As Ga As Al As Ga As Al As Ga As Al As Ga As Al As Ga As Al As Ga As Al As Ga As Al As Ga As Al As Ga As Al As Ga As Al As Ga As Al As Ga As Al As Ga As Al As Ga As Al As Ga As Al As Ga As Al As Ga As Al As Ga As Al As", "substrate_atoms": 72, "positions_from_the_learned_potential_A": [[-2.19, 4.4, 6.86], [-4.39, 4.4, 8.63], [-4.39, 6.6, 10.4], [-2.2, 4.4, 13.05], [-2.2, 6.6, 14.82], [-4.4, 6.6, 16.59], [-2.2, 4.4, 19.33], [-4.4, 4.4, 21.1], [-4.4, 6.6, 22.87], [-2.49, 4.36, 25.61], [-3.95, 5.68, 28.94], [-6.95, 7.48, 29.72], [-2.19, 8.8, 6.86], [-4.39, 8.8, 8.63], [-4.39, 11.0, 10.4], [-2.2, 8.81, 13.05], [-2.2, 11.01, 14.82], [-4.4, 11.01, 16.59], [-2.2, 8.81, 19.33], [-4.4, 8.81, 21.1], [-4.4, 11.01, 22.87], [-1.08, 8.8, 26.11], [-3.66, 7.52, 27.06], [-3.34, 9.35, 29.83], [-2.19, 13.21, 6.86], [-4.39, 13.2, 8.63], [-4.39, 15.41, 10.4], [-2.2, 13.21, 13.05], [-6.6, 6.6, 14.82], [-4.4, 15.41, 16.59], [-2.2, 13.21, 19.33], [-4.4, 13.21, 21.1], [-4.4, 15.41, 22.87], [-2.08, 12.96, 26.99], [-2.52, 12.42, 29.53], [-5.69, 14.03, 29.38], [-6.59, 8.8, 6.86], [-8.79, 8.8, 8.63], [0.01, 2.2, 10.4], [-6.6, 8.81, 13.05], [-6.6, 11.01, 14.82], [-0.0, 2.2, 16.59], [-6.6, 8.81, 19.33], [0.0, 0.0, 21.1], [-0.0, 2.2, 22.87], [-5.6, 9.82, 26.74], [-6.2, 10.69, 29.24], [-0.47, 3.11, 29.13], [-6.59, 13.21, 6.86], [0.01, 4.4, 8.63], [0.01, 6.6, 10.4], [2.2, 4.4, 13.05], [2.2, 6.6, 14.82], [0.0, 6.6, 16.59], [2.2, 4.4, 19.33], [-0.0, 4.4, 21.1], [0.0, 6.6, 22.87], [1.76, 4.29, 25.93], [0.53, 6.64, 26.11], [-0.36, 6.79, 29.7], [2.22, 8.8, 6.86], [0.01, 8.8, 8.63], [0.01, 11.0, 10.4], [2.2, 8.81, 13.05], [-2.2, 2.2, 14.82], [-0.0, 11.01, 16.59], [2.2, 8.81, 19.33], [-0.0, 8.81, 21.1], [-0.0, 11.01, 22.87], [3.36, 8.2, 26.55], [-1.69, 1.9, 26.05], [0.34, 10.92, 29.52], [-5.74, 9.37, 52.93], [-0.8, 3.89, 53.62], [-0.21, 2.71, 51.54], [-6.6, 11.08, 51.43], [-5.92, 9.73, 49.45], [-0.85, 3.99, 49.49], [-0.21, 2.7, 47.5], [-6.59, 11.06, 47.5], [-5.93, 9.74, 45.52], [-0.86, 4.02, 45.52], [-0.21, 2.7, 43.55], [-6.59, 11.06, 43.55], [-5.93, 9.74, 41.58], [-0.86, 4.02, 41.58], [-0.21, 2.7, 39.6], [-6.59, 11.06, 39.6], [-5.93, 9.74, 37.63], [-0.86, 4.02, 37.63], [-0.22, 2.71, 35.62], [-6.6, 11.1, 35.66], [-5.92, 9.77, 33.69], [-0.85, 3.94, 33.55], [-0.21, 2.42, 31.62], [-6.57, 11.12, 31.75], [0.42, 5.85, 52.93], [-3.45, 9.17, 53.62], [-2.85, 7.99, 51.54], [-0.43, 7.55, 51.43], [0.24, 6.21, 49.45], [-3.49, 9.27, 49.49], [-2.85, 7.98, 47.5], [-0.43, 7.54, 47.5], [0.24, 6.22, 45.52], [-3.5, 9.3, 45.52], [-2.85, 7.98, 43.55], [-0.43, 7.54, 43.55], [0.24, 6.22, 41.58], [-3.5, 9.3, 41.58], [-2.85, 7.98, 39.6], [-0.43, 7.54, 39.6], [0.24, 6.22, 37.63], [-3.5, 9.3, 37.63], [-2.84, 7.97, 35.69], [-0.42, 7.53, 35.63], [0.28, 6.1, 33.71], [-3.51, 9.37, 33.8], [-2.89, 7.99, 31.95], [-0.45, 7.74, 32.01], [-2.22, 11.13, 52.93], [2.72, 5.65, 53.62], [-5.5, 13.28, 51.54], [-3.08, 12.84, 51.43], [-2.4, 11.49, 49.45], [2.67, 5.75, 49.49], [-5.49, 13.26, 47.5], [-3.07, 12.82, 47.5], [-2.41, 11.5, 45.52], [2.66, 5.78, 45.52], [-5.49, 13.26, 43.55], [-3.07, 12.82, 43.55], [-2.41, 11.5, 41.58], [2.66, 5.78, 41.58], [-5.49, 13.26, 39.6], [-3.07, 12.82, 39.6], [-2.41, 11.5, 37.63], [2.66, 5.78, 37.63], [-5.46, 13.28, 35.65], [-3.03, 12.84, 35.66], [-2.32, 11.49, 33.73], [2.68, 5.82, 33.7], [-5.47, 13.28, 31.8], [-3.06, 12.95, 31.92], [-4.86, 16.41, 52.93], [0.08, 10.94, 53.62], [0.67, 9.75, 51.54], [3.09, 9.31, 51.43], [3.76, 7.97, 49.45], [0.03, 11.03, 49.49], [0.67, 9.74, 47.5], [3.09, 9.3, 47.5], [3.76, 7.98, 45.52], [0.02, 11.06, 45.52], [0.67, 9.74, 43.55], [3.09, 9.3, 43.55], [3.76, 7.98, 41.58], [0.02, 11.06, 41.58], [0.67, 9.74, 39.6], [3.09, 9.3, 39.6], [3.76, 7.98, 37.63], [0.02, 11.06, 37.63], [0.7, 9.73, 35.67], [3.1, 9.31, 35.68], [3.71, 8.08, 33.65], [0.08, 11.05, 33.7], [0.93, 9.79, 31.76], [3.18, 9.04, 31.51], [-3.1, 4.09, 52.93], [-6.97, 7.41, 53.62], [-1.97, 15.04, 51.54], [-3.96, 5.79, 51.43], [-3.28, 4.45, 49.45], [-7.02, 7.51, 49.49], [-1.97, 15.02, 47.5], [-3.95, 5.78, 47.5], [-3.29, 4.46, 45.52], [-7.02, 7.54, 45.52], [-1.97, 15.02, 43.55], [-3.95, 5.78, 43.55], [-3.29, 4.46, 41.58], [-7.02, 7.54, 41.58], [-1.97, 15.02, 39.6], [-3.95, 5.78, 39.6], [-3.29, 4.46, 37.63], [-7.02, 7.54, 37.63], [-1.95, 15.04, 35.66], [-3.93, 5.77, 35.63], [-3.24, 4.43, 33.64], [-7.07, 7.62, 33.79], [-1.95, 15.12, 31.9], [-3.97, 5.82, 31.72]], "relaxed_positions_A": [[-2.19, 4.4, 6.86], [-4.39, 4.4, 8.63], [-4.39, 6.6, 10.4], [-2.2, 4.4, 13.05], [-2.2, 6.6, 14.82], [-4.4, 6.6, 16.59], [-2.2, 4.4, 19.33], [-4.4, 4.4, 21.1], [-4.4, 6.6, 22.87], [-2.49, 4.38, 25.67], [-3.6, 5.64, 29.24], [-6.97, 7.38, 29.64], [-2.19, 8.8, 6.86], [-4.39, 8.8, 8.63], [-4.39, 11.0, 10.4], [-2.2, 8.81, 13.05], [-2.2, 11.01, 14.82], [-4.4, 11.01, 16.59], [-2.2, 8.81, 19.33], [-4.4, 8.81, 21.1], [-4.4, 11.01, 22.87], [-1.21, 8.72, 26.16], [-4.13, 7.31, 27.24], [-3.2, 9.38, 29.78], [-2.19, 13.21, 6.86], [-4.39, 13.2, 8.63], [-4.39, 15.41, 10.4], [-2.2, 13.21, 13.05], [-6.6, 6.6, 14.82], [-4.4, 15.41, 16.59], [-2.2, 13.21, 19.33], [-4.4, 13.21, 21.1], [-4.4, 15.41, 22.87], [-2.27, 12.75, 26.74], [-2.55, 12.6, 29.38], [-5.71, 14.02, 29.34], [-6.59, 8.8, 6.86], [-8.79, 8.8, 8.63], [0.01, 2.2, 10.4], [-6.6, 8.81, 13.05], [-6.6, 11.01, 14.82], [0.0, 2.2, 16.59], [-6.6, 8.81, 19.33], [0.0, 0.0, 21.1], [0.0, 2.2, 22.87], [-5.68, 9.78, 26.67], [-6.19, 10.44, 29.35], [-0.34, 3.12, 29.09], [-6.59, 13.21, 6.86], [0.01, 4.4, 8.63], [0.01, 6.6, 10.4], [2.2, 4.4, 13.05], [2.2, 6.6, 14.82], [0.0, 6.6, 16.59], [2.2, 4.4, 19.33], [0.0, 4.4, 21.1], [0.0, 6.6, 22.87], [1.82, 4.41, 25.8], [0.39, 6.6, 26.14], [-0.32, 6.77, 29.66], [2.22, 8.8, 6.86], [0.01, 8.8, 8.63], [0.01, 11.0, 10.4], [2.2, 8.81, 13.05], [-2.2, 2.2, 14.82], [0.0, 11.01, 16.59], [2.2, 8.81, 19.33], [0.0, 8.81, 21.1], [0.0, 11.01, 22.87], [3.31, 8.25, 26.59], [-1.74, 1.94, 26.23], [0.35, 11.01, 29.52], [-5.71, 9.41, 52.93], [-0.77, 3.93, 53.62], [-0.18, 2.74, 51.54], [-6.56, 11.11, 51.44], [-5.89, 9.76, 49.46], [-0.82, 4.03, 49.5], [-0.18, 2.73, 47.5], [-6.56, 11.1, 47.5], [-5.89, 9.78, 45.53], [-0.83, 4.05, 45.53], [-0.18, 2.73, 43.56], [-6.56, 11.1, 43.55], [-5.89, 9.78, 41.58], [-0.83, 4.05, 41.58], [-0.18, 2.73, 39.61], [-6.56, 11.1, 39.61], [-5.89, 9.78, 37.63], [-0.83, 4.05, 37.63], [-0.19, 2.74, 35.62], [-6.57, 11.12, 35.67], [-5.91, 9.78, 33.72], [-0.81, 3.99, 33.53], [-0.2, 2.44, 31.63], [-6.56, 11.13, 31.78], [0.45, 5.88, 52.93], [-3.41, 9.21, 53.62], [-2.82, 8.03, 51.54], [-0.4, 7.59, 51.44], [0.28, 6.24, 49.46], [-3.46, 9.31, 49.5], [-2.82, 8.02, 47.5], [-0.39, 7.57, 47.5], [0.27, 6.26, 45.53], [-3.47, 9.34, 45.53], [-2.82, 8.02, 43.56], [-0.39, 7.57, 43.55], [0.27, 6.26, 41.58], [-3.47, 9.34, 41.58], [-2.82, 8.02, 39.61], [-0.39, 7.57, 39.61], [0.27, 6.26, 37.63], [-3.47, 9.34, 37.63], [-2.8, 8.0, 35.69], [-0.38, 7.56, 35.64], [0.31, 6.16, 33.7], [-3.51, 9.4, 33.82], [-2.87, 8.05, 31.95], [-0.44, 7.79, 32.01], [-2.19, 11.17, 52.93], [2.75, 5.69, 53.62], [-5.46, 13.31, 51.54], [-3.04, 12.87, 51.44], [-2.37, 11.53, 49.46], [2.7, 5.79, 49.5], [-5.46, 13.3, 47.5], [-3.04, 12.86, 47.5], [-2.37, 11.54, 45.53], [2.7, 5.81, 45.53], [-5.46, 13.3, 43.56], [-3.04, 12.86, 43.55], [-2.37, 11.54, 41.58], [2.7, 5.81, 41.58], [-5.46, 13.3, 39.61], [-3.04, 12.86, 39.61], [-2.37, 11.54, 37.63], [2.7, 5.81, 37.63], [-5.45, 13.3, 35.64], [-3.02, 12.86, 35.65], [-2.3, 11.52, 33.7], [2.72, 5.84, 33.68], [-5.43, 13.29, 31.75], [-3.01, 12.94, 31.84], [-4.83, 16.45, 52.93], [0.11, 10.97, 53.62], [0.7, 9.79, 51.54], [3.12, 9.35, 51.44], [3.8, 8.0, 49.46], [0.06, 11.07, 49.5], [0.71, 9.78, 47.5], [3.13, 9.34, 47.5], [3.79, 8.02, 45.53], [0.05, 11.1, 45.53], [0.71, 9.78, 43.56], [3.13, 9.34, 43.55], [3.79, 8.02, 41.58], [0.05, 11.1, 41.58], [0.71, 9.78, 39.61], [3.13, 9.34, 39.61], [3.79, 8.02, 37.63], [0.05, 11.1, 37.63], [0.73, 9.77, 35.67], [3.14, 9.34, 35.67], [3.73, 8.1, 33.62], [0.1, 11.09, 33.68], [0.97, 9.83, 31.75], [3.22, 9.06, 31.48], [-3.07, 4.12, 52.93], [-6.93, 7.45, 53.62], [-1.94, 15.07, 51.54], [-3.92, 5.83, 51.44], [-3.25, 4.48, 49.46], [-6.98, 7.55, 49.5], [-1.94, 15.06, 47.5], [-3.92, 5.81, 47.5], [-3.25, 4.5, 45.53], [-6.99, 7.57, 45.53], [-1.94, 15.06, 43.56], [-3.92, 5.81, 43.55], [-3.25, 4.5, 41.58], [-6.99, 7.57, 41.58], [-1.94, 15.06, 39.61], [-3.92, 5.81, 39.61], [-3.25, 4.5, 37.63], [-6.99, 7.57, 37.63], [-1.93, 15.06, 35.67], [-3.9, 5.8, 35.64], [-3.2, 4.46, 33.68], [-7.05, 7.63, 33.77], [-1.93, 15.12, 31.88], [-3.93, 5.87, 31.8]], "largest_force_eV_per_A": 0.057}, "notes_on_the_results": {"warnings": ["The joined cell has rearranged, moving an atom of Hg in HgI₂ by 4.2 Å, and another search could end elsewhere.", "The crystals have begun to react or mix, and the values include that. These atoms have lost at least half of their shortest bonds to their own crystal, and are bonded to the other: 1 Hg of HgI₂ (from I to As)."]}, "run_times": ["structure search with the learned potential PET-MAD and D3 (192 atoms): 383 s on 16 vCPUs (AMD EPYC).", "r²SCAN+rVV10 potentials and edges of a bulk crystal in our DFT code, 2 runs (4 to 6 atoms): 5 to 7 s each on 16 vCPUs (AMD EPYC, Intel Xeon).", "HSE06 band edges of a bulk crystal in our DFT code, 2 runs (4 to 6 atoms): 9 to 13 s each on 16 vCPUs (AMD EPYC).", "r²SCAN+rVV10 relaxation of a slab in our DFT code, 5 runs (72 to 192 atoms): 93 to 1,186 s each on 16 vCPUs (Intel Xeon).", "r²SCAN+rVV10 single point of a slab in our DFT code, 5 runs (72 to 192 atoms): 77 to 465 s each on 16 vCPUs (Intel Xeon)."]}